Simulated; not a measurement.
{"property": "ideal shear strength", "host": "GaN", "host_structure": "wurtzite", "load": "shear on (1 0 -1 0) along [-1 2 -1 0]", "guest": "Mg on 1 of 8 Ga sites", "cell": "Ga7MgN8", "series": ["The ideal strength of wurtzite GaN in shear on (1 0 -1 0) along [-1 2 -1 0], with a guest on 1 of 8 Ga sites", "The ideal strength of wurtzite GaN in shear on (1 0 -1 0) along [-1 2 -1 0], by its share of Mg on Ga sites"], "definition": "The crystal's (1 0 -1 0) planes, whose normal is z, are sheared evenly towards [-1 2 -1 0], which is x, with its atoms and the other five stresses relaxed. The guests form an ordered, neutral superlattice, whether or not so much would dissolve. Its planes of guests can set the peak, so a random solution's strength may be quite different. The ideal strength is the first peak of the true stress against the engineering strain, along a path that keeps the cell's periodicity and the symmetry that the load leaves. It is an upper bound for a crystal with no defects, and real ones usually fail far below it.", "method": "r²SCAN, PBEsol and RPBE each relaxed the crystal and followed its own path, in VASP 6.6.1 (a patched build), in a cell of 16 atoms with 576 k-points and Gaussian smearing of 0.1 eV. All values are from plane waves to 600 eV and the PAW datasets Ga_h, Mg and N_GW_new. Stresses were corrected for the basis's Pulay stress. An optimiser of ours relaxed whatever the load's symmetry leaves free, until what was left should change the stress by about 1% or 0.02 GPa, though a point, even the peak, can be some 6% high where the crystal is about to give way. The highest point was then nudged, within that symmetry, and relaxed again more tightly. A fall of under 2% or 0.1 GPa isn't counted as a peak. The peak is the highest calculated point, so its strain can be off by half a step, and its stress can be about 2% low. HSE06 is a single point at r²SCAN's peak, on 18 k-points. Its stress is the slope of its energy along that path, with r²SCAN's change to the finer mesh added, so it only estimates its own peak. The runs had no spin. With no load, the cell was also relaxed from a shake, which found nothing over 0.015 eV lower. It was then relaxed with each unlike bond of the guest pulled open by 1 Å, which found nothing over 0.01 eV lower. The pure host's path, on its own usual k-mesh, was tested near its highest stress, and further back if it was unstable there. The test took the phonons by finite displacements (Phonopy), at the 8 wavevectors of a supercell of 32 atoms with 64 k-points, and long waves in every direction from the elastic constants under that stress. It misses instabilities at other wavevectors, and any that has healed by that strain. Wavevectors are in the conventional cell's reciprocal vectors. Gaps are those on the k-mesh. There is no spin–orbit coupling, zero-point motion or temperature.", "known_errors": "Values of this sort haven't been checked against measurements. In a sample of cases, a finer k-mesh with less smearing moved most peaks by under 1%, but several metals' by up to 7%. Where a curve pauses, the mesh can also decide whether that pause counts as the first peak, and so change the value severalfold. Single points in a second code, our DFT code, on the same structures gave most peak stresses within 2%, and all over 1 GPa within 6%. Where PBEsol's peak was estimated in the same way as HSE06's, as a test, it missed that functional's own by 1% at the median, but by over 10% in a few cases. With free carriers the first slope is less certain than the peak. On the finer mesh with less smearing it rose by 6% with B in Si, though it didn't move with Si in AlN.", "doubts": ["Some of these results are doubtful; see the notes after them."], "peak_stress_GPa": {"r2SCAN": 15.5, "PBEsol": 14.2, "RPBE": 14.1, "HSE06": 15.6}, "agreement": "The methods span 1.5 GPa, or 10% of their mean size.", "strain_at_the_peak_percent": {"r2SCAN": 24.5, "PBEsol": 24.5, "RPBE": 24.5}, "how_the_path_ends": {"r2SCAN, PBEsol and RPBE": "The stress passes through a smooth peak."}, "earlier_instability": "Whether a distortion that the path forbids sets in earlier wasn't tested. In r²SCAN, in the pure host, no tested phonon or long wave is clearly unstable at a strain of 24.5%, where the stress is 98% of its highest.", "pure_host_peak_stress_on_the_same_k_points_GPa": {"r2SCAN": 20.7, "PBEsol": 19.2, "RPBE": 18.6}, "change_from_the_pure_host_percent": {"r2SCAN": -25.2, "PBEsol": -26.1, "RPBE": -23.9}, "agreement_on_the_change": "The methods agree on the sign. They span 2.2 percentage points, or 9% of their mean size.", "unstrained_crystal": {"space_group": "P3m1 (156)", "conventional_cell_to_which_the_indices_refer_as_a_mean_over_the_supercell": {"r2SCAN": {"a_ang": 3.204, "c_ang": 5.218, "gamma": 120.0}, "PBEsol": {"a_ang": 3.202, "c_ang": 5.22, "gamma": 120.0}, "RPBE": {"a_ang": 3.262, "c_ang": 5.314, "gamma": 120.0}}, "volume_that_the_guest_adds_good_to_about_1_r2SCAN_ang3": 2.8, "structure_r2SCAN": {"cell_ang": [[0.0, 5.218, 0.0], [-3.204, 0.0, 5.549], [6.407, 0.0, 0.0]], "atoms_ang": ["Ga -0.002 2.624 1.851", "N 1.602 2.057 0.925", "N -0.064 4.554 1.886", "Ga 4.805 -0.007 0.937", "Ga 3.205 2.624 1.851", "N 4.805 1.956 0.921", "N 3.267 4.554 1.886", "Ga -0.010 -0.007 3.693", "Ga -1.602 2.624 4.622", "N 0.004 1.956 3.701", "N -1.602 4.554 4.550", "Ga 3.214 -0.007 3.693", "Ga 1.602 2.601 4.624", "N 3.200 1.956 3.701", "N 1.602 4.569 4.624", "Mg 1.602 0.002 0.925"]}}, "path_r2SCAN": {"columns": ["strain_percent", "stress_GPa", "energy_meV_per_atom", "volume_change_percent", "strain_along_z_percent", "the_Ga–N_bond_that_stretches_most_ang", "gap_eV"], "rows": ["0.0 | 0.0 | 0.0 | 0.0 | 0.0 | 1.955 | 0.0", "1.4 | 1.13 | 0.6 | 0.0 | 0.0 | 1.958 | 0.0", "3.5 | 2.84 | 3.6 | 0.0 | 0.0 | 1.963 | 0.0", "7.0 | 5.7 | 14.4 | -0.2 | 0.1 | 1.971 | 0.0", "10.5 | 8.47 | 32.5 | -0.3 | 0.4 | 1.979 | 0.0", "14.0 | 11.1 | 57.5 | -0.6 | 0.7 | 1.988 | 0.0", "17.5 | 13.2 | 88.8 | -1.0 | 1.1 | 1.999 | 0.0", "21.0 | 14.9 | 125.1 | -1.5 | 1.6 | 2.01 | 0.0", "24.5 | 15.5 | 164.7 | -2.3 | 2.2 | 2.025 | 0.0", "26.2 | 15.4 | 184.8 | -2.8 | 2.4 | 2.037 | 0.0", "28.0 | 14.3 | 204.8 | -3.4 | 2.8 | 2.055 | 0.0"]}, "path_PBEsol_strain_percent_and_stress_GPa": "0.0 0.0; 1.4 1.06; 3.5 2.64; 7.0 5.3; 10.5 7.89; 14.0 10.3; 17.5 12.3; 21.0 13.7; 24.5 14.2; 26.2 13.9; 28.0 12.7", "path_RPBE_strain_percent_and_stress_GPa": "0.0 0.0; 1.4 1.02; 3.5 2.56; 7.0 5.14; 10.5 7.65; 14.0 9.95; 17.5 11.9; 21.0 13.4; 24.5 14.1; 26.2 14.1; 28.0 13.5", "at_the_highest_stress_r2SCAN": {"space_group": "P1 (1)", "stresses_xx_yy_zz_yz_xz_xy_GPa_tension_positive": [0.01, 0.01, 0.01, 0.01, 15.5, -0.01], "bonds_in_the_cell_with_their_lengths_unstrained_and_here_ang": ["1 Ga–N: 1.95 to 2.03", "1 Ga–N: 1.94 to 2.01", "1 Ga–N: 1.97 to 2.04", "1 Ga–N: 1.95 to 2.01", "1 Ga–N: 1.97 to 2.03", "1 Ga–N: 1.92 to 1.97", "1 Ga–N: 1.94 to 1.99", "14 more sets", "2 Ga–N: 1.97 to 1.94", "1 Ga–N: 1.95 to 1.92", "1 Ga–N: 1.94 to 1.91"], "structure": {"cell_ang": [[0.006, 5.176, 0.0], [-1.728, 0.002, 5.669], [6.175, 0.0, 0.0]], "atoms_ang": ["Ga 0.451 2.601 1.867", "N 1.948 2.043 0.825", "N 0.336 4.521 1.942", "Ga 4.920 0.002 0.991", "Ga 3.511 2.606 1.947", "N 4.993 1.944 0.892", "N 3.487 4.525 2.078", "Ga 0.925 0.006 3.702", "Ga -0.474 2.596 4.714", "N 1.025 1.949 3.673", "N -0.594 4.520 4.690", "Ga 3.995 -0.015 3.803", "Ga 2.596 2.591 4.778", "N 4.077 1.933 3.743", "N 2.475 4.544 4.869", "Mg 1.949 -0.034 0.840"]}}, "gaps_there_on_HSE06's_mesh_eV": {"HSE06": 0.0, "r2SCAN": 0.0}, "notes_on_the_results": {"doubts": ["At the highest stress, r²SCAN has a state with moments of up to 0.18 μB that is 0.4 meV an atom lower. On the same structure its stress is about 15.5 GPa, against 15.5 without spin."]}, "run_times": ["r²SCAN relaxation of the crystal, in VASP, 2 runs (4 atoms): 76 to 266 s each on 16 vCPUs (AMD EPYC).", "r²SCAN relaxations of the crystal with its guest, in VASP (16 atoms): 1,522 s on 32 vCPUs (Intel Xeon).", "r²SCAN relaxation of the crystal, in VASP, 2 runs (16 atoms): 2,767 to 12,584 s each on 32 vCPUs (AMD EPYC, Intel Xeon).", "r²SCAN relaxations along the path, in VASP, 10 runs (16 atoms): 1,261 to 2,537 s each on 32 vCPUs (AMD EPYC, Intel Xeon).", "r²SCAN relaxations along the path, in VASP, 5 runs (4 atoms): 1,262 to 1,467 s each on 16 vCPUs (AMD EPYC).", "r²SCAN phonons and stiffness of the unstrained crystal, in VASP (32 atoms): 2,977 s on 32 vCPUs (AMD EPYC).", "r²SCAN phonons and stiffness of the strained crystal, in VASP (32 atoms): 3,511 s on 32 vCPUs (Intel Xeon).", "r²SCAN single point at the peak, and a trial of moments, in VASP (16 atoms): 2,669 s on 32 vCPUs (AMD EPYC).", "HSE06 single point at the peak, in VASP (16 atoms): 1,486 s on 32 vCPUs (AMD EPYC).", "r²SCAN single point at the peak, in VASP (16 atoms): 70 s on 32 vCPUs (Intel Xeon).", "PBEsol relaxation of the crystal, in VASP (16 atoms): 235 s on 32 vCPUs (AMD EPYC).", "PBEsol relaxations along the path, in VASP, 4 runs (16 atoms): 1,418 to 1,612 s each on 32 vCPUs (AMD EPYC).", "PBEsol relaxation of the crystal, in VASP (4 atoms): 56 s on 16 vCPUs (Intel Xeon).", "PBEsol relaxations along the path, in VASP (4 atoms): 1,203 s on 16 vCPUs (AMD EPYC).", "RPBE relaxation of the crystal, in VASP (16 atoms): 261 s on 32 vCPUs (AMD EPYC).", "RPBE relaxations along the path, in VASP, 4 runs (16 atoms): 1,291 to 1,515 s each on 32 vCPUs (AMD EPYC, Intel Xeon).", "RPBE relaxation of the crystal, in VASP (4 atoms): 56 s on 16 vCPUs (AMD EPYC).", "RPBE relaxations along the path, in VASP (4 atoms): 1,207 s on 16 vCPUs (Intel Xeon)."]}